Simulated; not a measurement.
{"series": "Wet etching by H₃O⁺ (hydrolysis), with 3 further water molecules: MCl₂(H₂O)–NHM(OH)₂(H₂O)", "what_changes": "the element M", "about": "These values are gathered from the members' own records, and the series may have further members that aren't given here. A pair of members is compared in the methods that have both. The methods disagree on it if two put it in opposite orders, each by more than any stated margin, and it's otherwise too close to tell if one is within that margin. Signs are counted likewise. A percentage is null where the mean size is within the margin. Agreement between methods doesn't show that they're right.", "quantities": [{"quantity": "the free-energy barrier at 25 °C, in kJ/mol, as the largest rise from the separate reactants, their complex or an intermediate", "methods_and_checks": ["Each cluster is a free molecule, whose name gives the bond that breaks after a dash, or as atoms 1 and 2 of its SMILES, and one step's rate isn't a film's etch rate. The functionals' values are def2-TZVPD single points by PySCF 2.15.1, in SMD water unless another continuum is named, on B3LYP-D4's structures, which a learned potential proposed, and with B3LYP-D4's vibrations. Any CCSD(T) is Psi4 1.11's DLPNO, with MP2's correction to the basis limit and ωB97M-V's solvation. The separate reactants are the cluster alone, and the etchant with its waters, each at 1 mol/L but for water, which is pure. Every method's barrier is along the path whose top is the lowest found by ωB97M-V, though it may start from a minimum beside that path, and every method's highest free energy is on that same path, which needn't be the lowest by the other methods. These calculations missed their check against measurements. ωB97M-V's barriers are 13 kJ/mol (17%) off on average for molecules in water, and order 49 of 53 clearly different pairs rightly, but its differences are about as far off as the measured ones are large. Against films' etch rates it's 27 kJ/mol (30%) off for Si, Ge and their compounds, and 44 (54%) too low for metals' oxides. It orders only 24 of 35 clear pairs of films rightly, and wrongly makes nitride faster than silica in dilute HF, and Ge slower than Si in H₂O₂.", "A metal starts with at most four neighbours here, fewer than it has in many solids, and so may react far more easily than its film. Its levels include its uptake of water, which is taken to be fast, so they aren't like for like with a nonmetal's. It can take up only the case's own few waters, which it shares with any second metal, so it may still have too few.", "Water's own path also runs in such a bath, so a barrier above water's doesn't mean that this etchant slows the step."], "members": [{"member": "AlCl₂(H₂O)–NHAl(OH)₂(H₂O)", "note": "Hydrolysis. The cluster's form has NH₂(Al)(Al) and OH(Al) in place of the named form's NH(Al)(Al) and OH₂(Al), since none was found that is clearly lower by ωB97M-V.", "ωB97M-V": 40.4, "PBE0-D3(BJ)": 55.2, "r²SCAN-D4": 45.5, "LC-ωPBE-D3(BJ)": 48.8, "ωB97M-V in C-PCM": 22.5}, {"member": "GaCl₂(H₂O)–NHGa(OH)₂(H₂O)", "note": "Hydrolysis. The cluster's form has NH₂(Ga)(Ga) and OH(Ga) in place of the named form's NH(Ga)(Ga) and OH₂(Ga), since none was found that is clearly lower by ωB97M-V.", "ωB97M-V": 71.2, "PBE0-D3(BJ)": 77.0, "r²SCAN-D4": 70.4, "LC-ωPBE-D3(BJ)": 77.5, "ωB97M-V in C-PCM": 69.5}, {"member": "InCl₂(H₂O)–NHIn(OH)₂(H₂O)", "note": "Hydrolysis. The cluster's form has NH₂(In)(In) and OH(In) in place of the named form's NH(In)(In) and OH₂(In), since none was found that is clearly lower by ωB97M-V.", "ωB97M-V": 69.6, "PBE0-D3(BJ)": 65.5, "r²SCAN-D4": 65.1, "LC-ωPBE-D3(BJ)": 70.6, "ωB97M-V in C-PCM": 74.8}, {"member": "ScCl₂(H₂O)–NHSc(OH)₂(H₂O)", "note": "Hydrolysis. The cluster's form has NH₂(Sc)(Sc) and OH(Sc) in place of the named form's NH(Sc)(Sc) and OH₂(Sc), since none was found that is clearly lower by ωB97M-V.", "ωB97M-V": 67.3, "PBE0-D3(BJ)": 59.0, "r²SCAN-D4": 56.3, "LC-ωPBE-D3(BJ)": 66.3, "ωB97M-V in C-PCM": 72.5}], "agreement": {"margin": 4.0, "all methods": {"on_each_member's_sign": {"agree": 4, "disagree": 0}, "on_each_pair's_order": {"agree": 2, "disagree": 1, "too_close_to_tell": 3}}, "PBE0-D3(BJ) against ωB97M-V": {"on_each_member's_sign": {"agree": 4, "disagree": 0}, "on_each_pair's_order": {"agree": 2, "disagree": 0, "too_close_to_tell": 4}, "mean_difference": 2.05, "mean_absolute_difference_as_percent_of_the_mean_size": 13.3, "mean_absolute_difference_in_changes_between_members_as_percent_of_their_mean_size": 83.6}, "r²SCAN-D4 against ωB97M-V": {"on_each_member's_sign": {"agree": 4, "disagree": 0}, "on_each_pair's_order": {"agree": 3, "disagree": 0, "too_close_to_tell": 3}, "mean_difference": -2.8, "mean_absolute_difference_as_percent_of_the_mean_size": 8.6, "mean_absolute_difference_in_changes_between_members_as_percent_of_their_mean_size": 54.9}, "LC-ωPBE-D3(BJ) against ωB97M-V": {"on_each_member's_sign": {"agree": 4, "disagree": 0}, "on_each_pair's_order": {"agree": 3, "disagree": 0, "too_close_to_tell": 3}, "mean_difference": 3.67, "mean_absolute_difference_as_percent_of_the_mean_size": 6.7, "mean_absolute_difference_in_changes_between_members_as_percent_of_their_mean_size": 35.4}, "ωB97M-V in C-PCM against ωB97M-V": {"on_each_member's_sign": {"agree": 4, "disagree": 0}, "on_each_pair's_order": {"agree": 3, "disagree": 0, "too_close_to_tell": 3}, "mean_difference": -2.3, "mean_absolute_difference_as_percent_of_the_mean_size": 12.1, "mean_absolute_difference_in_changes_between_members_as_percent_of_their_mean_size": 80.5}}}, {"quantity": "the path's highest free energy above the separate reactants at 25 °C, in kJ/mol", "methods_and_checks": ["Each cluster is a free molecule, whose name gives the bond that breaks after a dash, or as atoms 1 and 2 of its SMILES, and one step's rate isn't a film's etch rate. The functionals' values are def2-TZVPD single points by PySCF 2.15.1, in SMD water unless another continuum is named, on B3LYP-D4's structures, which a learned potential proposed, and with B3LYP-D4's vibrations. Any CCSD(T) is Psi4 1.11's DLPNO, with MP2's correction to the basis limit and ωB97M-V's solvation. The separate reactants are the cluster alone, and the etchant with its waters, each at 1 mol/L but for water, which is pure. Every method's barrier is along the path whose top is the lowest found by ωB97M-V, though it may start from a minimum beside that path, and every method's highest free energy is on that same path, which needn't be the lowest by the other methods. These calculations missed their check against measurements. ωB97M-V's barriers are 13 kJ/mol (17%) off on average for molecules in water, and order 49 of 53 clearly different pairs rightly, but its differences are about as far off as the measured ones are large. Against films' etch rates it's 27 kJ/mol (30%) off for Si, Ge and their compounds, and 44 (54%) too low for metals' oxides. It orders only 24 of 35 clear pairs of films rightly, and wrongly makes nitride faster than silica in dilute HF, and Ge slower than Si in H₂O₂.", "A metal starts with at most four neighbours here, fewer than it has in many solids, and so may react far more easily than its film. Its levels include its uptake of water, which is taken to be fast, so they aren't like for like with a nonmetal's. It can take up only the case's own few waters, which it shares with any second metal, so it may still have too few.", "Water's own path also runs in such a bath, so a barrier above water's doesn't mean that this etchant slows the step."], "members": [{"member": "AlCl₂(H₂O)–NHAl(OH)₂(H₂O)", "ωB97M-V": 21.3, "PBE0-D3(BJ)": 37.8, "r²SCAN-D4": 24.0, "LC-ωPBE-D3(BJ)": 33.0, "ωB97M-V in C-PCM": 4.8}, {"member": "GaCl₂(H₂O)–NHGa(OH)₂(H₂O)", "ωB97M-V": 57.9, "PBE0-D3(BJ)": 68.1, "r²SCAN-D4": 54.5, "LC-ωPBE-D3(BJ)": 72.3, "ωB97M-V in C-PCM": 50.6}, {"member": "InCl₂(H₂O)–NHIn(OH)₂(H₂O)", "ωB97M-V": 6.3, "PBE0-D3(BJ)": 27.8, "r²SCAN-D4": -0.4, "LC-ωPBE-D3(BJ)": 22.2, "ωB97M-V in C-PCM": -18.5}, {"member": "ScCl₂(H₂O)–NHSc(OH)₂(H₂O)", "ωB97M-V": -74.1, "PBE0-D3(BJ)": -53.3, "r²SCAN-D4": -68.1, "LC-ωPBE-D3(BJ)": -64.0, "ωB97M-V in C-PCM": -101.3}], "agreement": {"margin": 4.0, "all methods": {"on_each_member's_sign": {"agree": 3, "disagree": 1}, "on_each_pair's_order": {"agree": 6, "disagree": 0}}, "PBE0-D3(BJ) against ωB97M-V": {"on_each_member's_sign": {"agree": 4, "disagree": 0}, "on_each_pair's_order": {"agree": 6, "disagree": 0}, "mean_difference": 17.2, "mean_absolute_difference_as_percent_of_the_mean_size": 43.2, "mean_absolute_difference_in_changes_between_members_as_percent_of_their_mean_size": 9.3}, "r²SCAN-D4 against ωB97M-V": {"on_each_member's_sign": {"agree": 3, "disagree": 0, "too_close_to_tell": 1}, "on_each_pair's_order": {"agree": 6, "disagree": 0}, "mean_difference": -0.35, "mean_absolute_difference_as_percent_of_the_mean_size": 11.8, "mean_absolute_difference_in_changes_between_members_as_percent_of_their_mean_size": 10.8}, "LC-ωPBE-D3(BJ) against ωB97M-V": {"on_each_member's_sign": {"agree": 4, "disagree": 0}, "on_each_pair's_order": {"agree": 6, "disagree": 0}, "mean_difference": 13.0, "mean_absolute_difference_as_percent_of_the_mean_size": 32.6, "mean_absolute_difference_in_changes_between_members_as_percent_of_their_mean_size": 4.9}, "ωB97M-V in C-PCM against ωB97M-V": {"on_each_member's_sign": {"agree": 3, "disagree": 1}, "on_each_pair's_order": {"agree": 6, "disagree": 0}, "mean_difference": -18.9, "mean_absolute_difference_as_percent_of_the_mean_size": 47.5, "mean_absolute_difference_in_changes_between_members_as_percent_of_their_mean_size": 16.5}}}]}